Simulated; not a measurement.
{"formula": "Zn2GeAs4", "space_group": "Pnma", "property": "band gap", "method": {"name": "HSE06, without phonons or spin–orbit coupling, but for the values that name the coupling", "program": "dft"}, "notes": ["HSE06's band edges were sought on its k-mesh, at points where the ground state's bands lie at or near their edges, and where its own levels pointed to a narrower gap. So a place that symmetry doesn't fix is usually taken from those bands, and is only rough.", "Coordinates of k are in the reciprocal axes of the conventional cell."], "structure": {"cell": {"a": 6.918, "b": 7.42, "c": 11.838}, "sites": [["Zn", "8d", 0.0913, 0.012, 0.1257], ["Ge", "4c", 0.4172, 0.25, 0.9149], ["As", "4c", 0.0761, 0.25, 0.9711], ["As", "4c", 0.1104, 0.25, 0.4124], ["As", "8d", 0.0613, 0.5079, 0.6844]], "relaxed_in": "r²SCAN", "starting_structure": "a guess, made by putting other elements into another crystal's structure, and relaxing or resizing it with learned potentials"}, "values": {"band_gap_eV": 0.97, "gap_type": "indirect", "valence_top_at": "Γ", "conduction_bottom_at": "near k = (0.43, 0, 0)", "least_direct_gap_eV": 1.32, "least_direct_gap_at": "near k = (0, 0.2, 0)", "band_gap_with_spin_orbit_eV": 0.97}, "ground_state": {"method": "r²SCAN", "program": "dft", "energy_above_hull_meV_per_atom": 59, "band_gap_eV": 0.64, "magnetic_order": "none"}, "notes_on_the_results": {"notes": ["Spin–orbit coupling doesn't change the gap in r²SCAN on this structure, and so is taken not to change HSE06's."], "on_the_method": {"known_error": "In our tests on 27 semiconductors to which it gave under 1 eV, HSE06 missed the measured gap by 0.2 eV on average."}}, "run_times": {"this_property": ["HSE06 single point with band energies (28 atoms, 24 k-points, bands at 7 k-points): 93 s on 32 vCPUs (AMD EPYC).", "r²SCAN+SOC single point with band energies (28 atoms, 24 k-points, with a search for the band edges over many further k-points): 51 s on 16 vCPUs (AMD EPYC).", "Together these used 63 vCPU-minutes.", "Of these, the runs added for a study of the band edges with spin–orbit coupling (methods run: r²SCAN+SOC) used 14 vCPU-minutes.", "A calculation may also rest on runs that weren't added for it."]}}